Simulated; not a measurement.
{"property": "nucleation of a metal on a surface: a small cluster, flat against heaped", "metal": "Al", "atoms": 3, "substrate": "bare ZrN(100)", "series": ["Al clusters on bare ZrN(100), by the number of atoms", "Clusters of 3 atoms on bare ZrN(100), by the metal", "Clusters of 3 Al atoms, by the substrate"], "slab": "The slab was cut from the bulk crystal, with 4 atomic layers. The lowest 2 are held at the bulk's places. Its cell has 104 atoms. ", "method": "Plane-wave PAW DFT, with a dipole correction, a 3×3 k-mesh and 0.15 eV of Gaussian smearing, from which the energies are extrapolated to none. r²SCAN+rVV10 (cutoff 510 eV) chose the structures. RPBE (510 eV) and PBEsol (510 eV) relaxed those again wherever they give a value, with no wider search. All are on r²SCAN+rVV10's lattice. In the DFT code each final energy had a search for lower electronic states with collinear spins, which doesn't try every magnetic order. There is no spin–orbit, zero-point or thermal term, and no vibrations were calculated. The free atom is in each method's lowest state, which needn't be the real atom's.", "search": "The learned potentials PET-MAD-S v1.6.0 and PET-OMat-S v1.0.0 (with D3) and a third one relaxed 370 random, grown and altered starts, and any that split or came within 4.3 Å of its periodic image was dropped. r²SCAN+rVV10 at 450 eV on a 2×2 k-mesh shifted off Γ began to relax 11 of their low structures, and went on with 4, of which 3 had the full settings. A potential also chose some of the relaxations' steps, but every structure here ends on DFT's own forces (at most 0.06 eV/Å, or 0.08 in the other relaxed methods).", "definitions": "A cluster is heaped if an atom sits on top of others, or stands over 1.2 Å above one and clearly further from the slab, so an upright one counts. Any other is called flat, and can be tilted, puckered or even three-dimensional. Either may be a saddle. One under which a bond of the slab has parted counts apart, as reacted. Reactions, alloying and defects weren't searched for. But for their difference, the energies are of the lower of flat and heaped, and a positive binding is a gain.", "known_errors": "This method missed our own marks against measurements. In r²SCAN+rVV10, dimers' binding on metals had a median error of 47% (0.09 eV; always guessing the measured median gives 34%), too strong in 6 of 14, with the right sign in 10 of 11 changes over 0.1 eV. Lone atoms' binding, nearly all on metals, had a median error of 26% (0.53 eV; always guessing the measured median gives 15%), too strong in 21 of 26, with the right sign in 48 of 62 changes over 0.1 eV. Whether the flat cluster of six is the lower gave the observed wetting in 50 of 59 pairs, and wrongly said 'wets' in 9 and 'does not wet' in 0, while guessing that metals alone are wetted gets 50. No nitride, silica or passivated face was among these. A search of twice the effort from another seed, on 25 random pairs of this sort, ended over 0.1 eV lower for 8 of 129 structures and as much higher for 1 (by at most 1.2 eV, or 11% of that one's binding against free atoms). It found 6 forms that the first hadn't, and missed 3. With a denser mesh (and a metal one layer thicker) or a wider sheet, the binding per atom of 12 clusters of four against free atoms moved by at most 0.09 eV (2%). Heaped less flat moved by at most 0.11 eV (10% of its mean size), but for one case whose new search missed the lowest heap, by 2.0 eV.", "energies_eV": {"binding per atom, against lone adatoms": {"r²SCAN+rVV10": 0.18, "RPBE": 0.24, "PBEsol": 0.28}, "binding of the last atom, against a lone adatom": {"r²SCAN+rVV10": 0.13, "RPBE": 0.21, "PBEsol": 0.29}, "energy per atom over the bulk metal": {"r²SCAN+rVV10": 0.0, "RPBE": 0.23, "PBEsol": 0.16}, "binding per atom, against free atoms": {"r²SCAN+rVV10": 3.74, "RPBE": 2.93, "PBEsol": 3.65}}, "agreement_on_the_sign": {"binding per atom, against lone adatoms": "all 3 methods agree"}, "forms_not_found": {"heaped": "Of the heaped structures that r²SCAN+rVV10 followed, 3 became flat."}, "structures_in_r²SCAN+rVV10": {"surface_cell_ang": [[11.67, 0.0], [0.0, 11.67]], "flat": {"shape": "planar", "raised_atoms": 0, "distances_between_neighbours_ang": [3.01, 3.01], "each_atom's_nearest_in_the_slab_ang": ["N 1.98", "N 1.98", "N 1.99"], "heights_over_the_clean_slab's_highest_atom_but_H_ang": [1.83, 1.83, 1.83], "largest_move_of_a_slab_atom_but_H_ang": 0.15, "bader_charge_e": 0.4, "atoms'_Hirshfeld_moments_muB": [0.0, 0.0, 0.0], "moment_of_the_cell_muB": 0.0, "work_function_eV": 3.61, "binding_within_the_cluster_lifted_off_and_frozen_eV": 3.13, "binding_of_that_frozen_cluster_to_the_slab_eV": 8.1, "distance_to_its_periodic_image_ang": 7.3, "atoms_from_its_middle_ang": ["Al 2.05 1.10 0.00", "Al 0.27 -1.32 0.00", "Al -2.32 0.22 0.00"], "nearest_slab_atoms_ang": ["N 2.10 1.15 -1.98", "N 0.30 -1.48 -1.98", "N -2.38 0.25 -1.98", "Zr -0.17 0.83 -1.89", "Zr -1.98 -2.05 -1.87", "Zr 2.62 -1.13 -1.87", "Zr 4.37 1.60 -1.87", "Zr -4.65 -0.21 -1.87", "Zr -2.86 2.54 -1.88", "Zr 1.65 3.45 -1.88", "Zr 0.76 -3.80 -1.87"]}}, "lone_adatom": {"binding_against_the_free_atom_eV": {"r²SCAN+rVV10": 3.57, "RPBE": 2.69, "PBEsol": 3.37}, "in_r²SCAN+rVV10": {"each_atom's_nearest_in_the_slab_ang": ["N 1.96"], "heights_over_the_clean_slab's_highest_atom_but_H_ang": [1.81], "largest_move_of_a_slab_atom_but_H_ang": 0.16, "bader_charge_e": 0.0, "atoms'_Hirshfeld_moments_muB": [0.0], "moment_of_the_cell_muB": 0.0, "work_function_eV": 3.0}}, "free_atom's_unpaired_electrons": {"r²SCAN+rVV10": 1.0, "RPBE": 1.0, "PBEsol": 1.0}, "bulk_metal_cohesive_energy_eV": {"r²SCAN+rVV10": 3.74, "RPBE": 3.16, "PBEsol": 3.81}, "clean_slab_in_r²SCAN+rVV10": {"work_function_eV": 2.29}, "other_runs": "Those of the lone adatom, the clean slab and the other references are in this pair's record of two atoms, and each smaller cluster's in its own.", "run_times": ["relaxations with a learned potential, and not DFT, 3 runs (107 atoms): 1 to 10 s each on one shared H100.", "search for a cluster's structures on the learned potential PET-MAD-S v1.6.0 (107 atoms): 390 s on 8 vCPUs (AMD EPYC).", "search for a cluster's structures on the learned potential PET-OMat-S v1.0.0 (107 atoms): 298 s on 8 vCPUs (AMD EPYC).", "r²SCAN+rVV10 points of a first look at a cluster, in the DFT code, 2 runs (107 atoms): 182 to 345 s each on 8 vCPUs (Intel Xeon).", "r²SCAN+rVV10 points of a first look at a cluster (first steps chosen on PET-OMat-S v1.0.0, corrected to them), in the DFT code, 6 runs (107 atoms): 148 to 314 s each on 8 vCPUs (AMD EPYC 9755, Intel Xeon).", "r²SCAN+rVV10 points of a first look at a cluster (first steps chosen on PET-MAD-S v1.6.0, corrected to them), in the DFT code, 3 runs (107 atoms): 135 to 574 s each on 8 vCPUs (AMD EPYC 9755, Intel Xeon).", "r²SCAN+rVV10 points that relax a cluster (first steps chosen on PET-OMat-S v1.0.0, corrected to them), in the DFT code (107 atoms): 244 s on 8 vCPUs (AMD EPYC).", "r²SCAN+rVV10 points that relax a cluster, with the search for lower states (first steps chosen on PET-OMat-S v1.0.0, corrected to them), in the DFT code (107 atoms): 1,445 s on 32 vCPUs (Intel Xeon).", "r²SCAN+rVV10 points that relax a cluster, with the search for lower states (first steps chosen on PET-MAD-S v1.6.0, corrected to them), in the DFT code, 2 runs (107 atoms): 905 to 2,540 s each on 32 vCPUs (AMD EPYC 9755, Intel Xeon).", "RPBE points that relax a cluster, with the search for lower states (first steps chosen on PET-MAD-S v1.6.0, corrected to them), in the DFT code (107 atoms): 594 s on 32 vCPUs (AMD EPYC 9755).", "PBEsol points that relax a cluster, with the search for lower states (first steps chosen on PET-MAD-S v1.6.0, corrected to them), in the DFT code (107 atoms): 478 s on 32 vCPUs (AMD EPYC 9755).", "r²SCAN+rVV10 single points of a cluster lifted off its slab, with the search for lower states, in the DFT code (3 atoms): 144 s on 8 vCPUs (AMD EPYC 9755)."]}